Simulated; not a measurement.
{"formula": "MgAl4O7", "space_group": "C2/c", "property": "effective masses", "method": {"name": "r²SCAN without spin–orbit coupling or phonons, as the bare bands' conductivity masses, averaged over each edge's carriers at 300 K", "program": "The DFT code and BoltzTraP2 26.3.1"}, "notes": ["A carrier's mass is the harmonic mean over directions.", "The distance to the next band is the least at one k-point, among the states within 0.1 eV of the edge.", "A density-of-states mass gives the effective density of states at 300 K, and can lie under the conductivity mass where a band isn't parabolic.", "The remaining notes are on the crystal's structure and ground state.", "The gap in r²SCAN is typically 20 to 30% too narrow, by our tests."], "caution": "Some of these results are doubtful; see the notes after them.", "structure": {"cell": {"a": 12.332, "b": 8.647, "c": 5.272, "beta": 105.94}, "sites": [["Mg", "4e", 0, 0.2132, 0.25], ["Al", "8f", 0.1203, 0.4377, 0.7106], ["Al", "8f", 0.1509, 0.0832, 0.8284], ["O", "4e", 0, 0.4599, 0.25], ["O", "8f", 0.1067, 0.2442, 0.6259], ["O", "8f", 0.1079, 0.0785, 0.12], ["O", "8f", 0.1988, 0.4428, 0.0522]], "relaxed_in": "r²SCAN", "starting_structure": "a guess, made by putting other elements into another crystal's structure, and relaxing or resizing it with learned potentials"}, "values": {"electron_mass_mₑ": 0.42, "electron_masses_by_direction_mₑ": {"at 7° from a": 0.41, "at 7° from the normal to the ab plane": 0.42, "along b": 0.42}, "electron_density_of_states_mass_mₑ": 0.41, "effective_density_of_conduction_states_at_300_K_per_cm3": 6.6e+18, "conduction_bottom_at": "Γ", "distance_to_the_next_conduction_band_eV": 3.2, "hole_mass_mₑ": 4.5, "hole_masses_by_direction_mₑ": {"at 34° from the normal to the bc plane": 2.6, "along b": 6.6, "at 34° from c": 8.0}, "hole_density_of_states_mass_mₑ": 4.0, "effective_density_of_valence_states_at_300_K_per_cm3": 2e+20, "valence_top_at": "Γ", "distance_to_the_next_valence_band_eV": 0.07}, "ground_state": {"method": "r²SCAN", "program": "dft", "energy_above_hull_meV_per_atom": 53, "magnetic_order": "none"}, "notes_on_the_results": {"on_the_method": {"known_error": "We have no test on bands as narrow as its holes', whose masses depend strongly on the functional, and whose real carriers often hop as small polarons, while in our tests the electrons' masses of 12 semiconductors were 8% off HSE06's."}}, "run_times": {"this_property": ["r²SCAN single point with band energies, 6 runs (24 atoms, 36 k-points): from 5 s (bands at 59 k-points) to 19 s (bands at 152 k-points) on 16 vCPUs (AMD EPYC), summing to 73 s.", "BoltzTraP2, band interpolation and Boltzmann transport (24 atoms, 5 bands, 474 irreducible k-points): 20 s on 4 vCPUs (Intel Xeon).", "Together these used 21 vCPU-minutes."]}}